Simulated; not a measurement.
{"material": "Fm-3m MnO(100) on R-3c TeO₃(12-32)", "family": "junctions of semiconductors and insulators", "design": {"substrate": "TeO3", "film": "MnO", "fit": 1}, "method": "One abrupt interface between two stoichiometric slabs in vacuum, at 0 K, with the film strained to the substrate. Indices are on the axes of each space group's standard setting. Each crystal was relaxed beforehand in r²SCAN+rVV10 in VASP. The learned potential PET-MAD ranked its faces and endings, and with D3 chose the arrangement, and but for magnetic metals and some other magnets set the film's thinning and inner displacements and each slab's far face, which DFT holds as they are. r²SCAN+rVV10 in our DFT code (PAW, 480 eV, dipole correction) relaxed up to 6 Å on each side of the interface, and the same atoms of each slab alone, for up to three pairs of endings. The values are those of the pair with the highest work of separation less the cost of its two cuts, which is the potential's less what the bare slabs gain in DFT. Band edges are those of the unstrained bulk crystals in HSE06, plus any spin–orbit shift from r²SCAN in VASP, lined up by the atoms' potentials in each slab's middle, and followed to the interface along any field there.", "check_against_measurements": {"summary": "The valence offsets were compared with published measurements on 103 pairs, whatever face was measured, and the conduction offsets on 40, many of them derived from measured gaps. They were 0.91 and 0.93 eV off (root mean square). Half of the valence offsets were within 0.38 eV, but 19 missed by over 1 eV, and the worst by 3.9 eV. Sorted afterwards, those with a face that is said to be made neutral by a partly filled plane, or with a warning of a field, did no better than predicting no change, and those with a gap of over 6 eV were about 1.2 eV off. The work and the dipole are unchecked. About a fifth of the library was added after this comparison: most of its magnets, ordered alloys and semimetals, every crystal of over 24 atoms, and those with Pr, Nd or a noble gas.", "properties": {"valence offset": {"bar": "missed, with a mean error in a change of 0.92 eV, against a bar of 0.35 and 1.76 for predicting no change", "least_change_taken_as_resolved": "0.95 eV"}, "conduction offset": {"bar": "missed, with a mean error in a change of 0.70 eV, against a bar of 0.35 and 1.42 for predicting no change", "least_change_taken_as_resolved": "0.95 eV"}}}, "known_limit": "Our DFT code often warns that a k-mesh, which is shifted off Γ, lacks the crystal's symmetry. For 107 bulk crystals with that warning, the HSE06 gaps were within 0.1 eV of VASP's. Its effect on the slabs is untested.", "warnings": ["HSE06 can miss a magnet's gap by over 1 eV. It makes those of iron(III)'s and chromium(III)'s oxides too wide, and those of manganese(II)'s compounds too narrow.", "Nothing tests how far the two crystals would react in time, or whether this interface could be grown. Other faces, endings or oxygen contents can give very different values."], "caution": "Some of these results are doubtful; see the notes after them.", "substrate": {"formula": "TeO3", "space_group": "R-3c", "lattice_lengths_A": [4.883, 4.883, 13.041], "face": "(12-32)", "cells_in_the_ending": 1, "outer_planes_before_relaxing": "O, O at 0.6 Å, Te₂O at 1.1 Å, O₂ at 1.5 Å (the cut goes through a plane of O₂, and leaves it partly filled, with O)", "on_the_relaxed_bare_face": "each element's outermost atom lies at a depth of 0.0 Å for O and 1.6 Å for Te", "hse06_gap_eV": 3.15, "r2scan_rvv10_gap_without_spin_orbit_coupling_eV": 2.13, "spin_orbit_coupling_included": true, "bare_ionisation_energy_eV": 10.0, "bare_electron_affinity_eV": 6.86}, "film": {"formula": "MnO", "space_group": "Fm-3m", "lattice_lengths_A": [4.399, 4.399, 4.399], "face": "(100)", "cells_in_the_ending": 1, "outer_planes_before_relaxing": "Mn₂O₂, Mn₂O₂ at 2.2 Å", "on_the_relaxed_bare_face": "each element's outermost atom lies at a depth of 0.0 Å for O and 0.0 Å for Mn", "space_group_note": "The group is that without the spins. The cell was relaxed in a magnetic order of lower symmetry.", "note": "The lattice lengths are the unstrained crystal's, and the bare levels the strained film's.", "hse06_gap_eV": 3.01, "r2scan_rvv10_gap_without_spin_orbit_coupling_eV": 1.68, "spin_orbit_coupling_included": false, "bare_ionisation_energy_eV": 5.03, "bare_electron_affinity_eV": 2.02}, "fit": "3 cells of MnO(100) on 1 of TeO₃(12-32), with [03-1] along [2-201], in 57.8 Å² and 204 atoms; the film is strained by +3.3% and −3.5% in the plane and +0.1% along its normal", "values": {"valence_offset_eV": 1.54, "conduction_offset_eV": 1.4, "work_of_separation_J_per_m2": 2.2, "shortest_distance_across_A": 1.87, "interface_dipole_eV": -3.44, "alignment": "staggered (type II), with the lower conduction edge in TeO₃ and the higher valence edge in MnO"}, "standard_errors": {}, "definitions": {"valence_offset_eV": "The film's valence edge less the substrate's.", "conduction_offset_eV": "The film's conduction edge less the substrate's.", "work_of_separation_J_per_m2": "The energy to part the interface into two relaxed slabs, with the film still strained.", "shortest_distance_across_A": "The shortest distance between an atom of the substrate and one of the film.", "interface_dipole_eV": "How far joining raises the film's levels against the substrate's, from where a common vacuum level puts them."}, "search": ["the learned potential PET-MAD, with D3's dispersion, relaxed 32 placings, and has a work of separation of 0.65 J/m² for this one", "TeO₃ ends, before relaxing and in one cell of its face, in O, O at 0.6 Å, Te₂O at 1.1 Å, O₂ at 1.5 Å (the cut goes through a plane of O₂, and leaves it partly filled, with O)", "MnO ends, before relaxing and in one cell of its face, in Mn₂O₂, Mn₂O₂ at 2.2 Å", "the potential has no spin, and was given Mg in place of Mn", "in the search, magnetic MnO kept its bulk's structure throughout"], "other_endings": [], "bonding": "shortest distance across 1.87 Å (Mn–O, the film's atom first); contacts within 1.17 times their covalent radii and 0.7 Å of both atoms' shortest: Mn–O 12.1 per nm² at 1.87–2.17 Å", "magnetism": ["bulk MnO is antiferromagnetic, with 4.4 µB on Mn, which came lowest from 3 collinear starts in VASP's r²SCAN before it was relaxed, by 50 meV for each magnetic atom; longer and non-collinear orders weren't tried, and the real crystal's may differ", "in our DFT code's spheres, which differ from VASP's, its magnetic atoms nearest the interface have 3.4 to 4.0 µB on Mn, against 4.1 µB on Mn at the bare face; inside the slab they have 4.1 µB on Mn", "MnO's cells are counted as magnetic ones, and its slab's moments needn't cancel", "with spins started as in the bulk, the joined cell has −3.0 µB, and its parts 0.0"], "moments_of_the_structures_atoms_bohr_magnetons": [0.0, 0.0, 0.0, 0.0, 0.0, 0.0, 0.0, 0.0, 0.0, 0.0, 0.0, 0.0, 0.0, 0.0, 0.0, -0.0, 0.0, 0.0, 0.0, 0.0, 0.0, 0.0, 0.0, 0.0, 0.0, 0.0, 0.0, 0.0, 0.0, 0.0, 0.0, 0.0, 0.0, 0.0, 0.0, 0.0, 0.0, 0.0, 0.0, 0.0, 0.0, 0.0, 0.0, 0.0, 0.0, 0.0, 0.0, 0.0, 0.0, 0.0, 0.0, 0.0, 0.0, 0.0, 0.0, 0.0, 0.0, 0.0, 0.0, 0.0, 0.0, 0.0, 0.0, 0.0, -0.0, -0.0, -0.0, -0.0, 0.0, -0.0, -0.0, 0.0, -0.0, -0.0, -0.0, -0.0, -0.0, -0.0, -0.01, -0.0, -0.01, -0.0, -0.0, 0.0, -0.01, -0.02, 0.0, 0.01, -0.01, -0.02, -0.05, -0.0, -0.01, -0.01, -0.03, -0.02, 4.12, 0.04, -4.12, -0.04, 4.12, -0.01, -4.12, 0.01, 4.12, 0.0, -4.12, -0.0, 4.12, 0.0, -4.12, -0.0, 4.12, -0.0, -4.12, 0.0, 4.12, -0.01, -4.11, 0.01, 3.62, -0.02, -4.04, 0.03, 3.93, -0.05, -3.91, 0.04, 3.07, -0.05, -4.0, -0.01, 4.12, 0.04, -4.12, -0.04, 4.12, -0.01, -4.12, 0.01, 4.12, 0.0, -4.12, -0.0, 4.12, -0.0, -4.12, 0.0, 4.12, -0.0, -4.12, 0.0, 4.12, -0.01, -4.12, 0.01, 4.0, 0.0, -4.08, 0.01, 3.95, 0.01, -4.03, 0.04, 3.38, -0.02, -3.95, 0.0, 4.12, 0.04, -4.12, -0.04, 4.12, -0.01, -4.12, 0.01, 4.12, 0.0, -4.12, -0.0, 4.12, -0.0, -4.12, 0.0, 4.12, -0.0, -4.12, -0.01, 4.12, -0.0, -4.12, 0.0, 4.09, -0.03, -4.1, 0.0, 3.05, -0.03, -3.99, 0.0, 3.8, 0.02, -3.65, -0.01], "structure": {"cell_A": [[7.12, 0.0, 0.0], [2.928, 8.122, 0.0], [0.0, 0.0, 53.76]], "symbols": "O O O Te Te O O O O O O Te Te O O O O O O Te Te O O O O O O Te Te O O O O O O Te Te O O O O O O Te Te O O O O O O Te Te O O O O O O Te Te O O O O O O Te Te O O O O O O Te Te O O O O O O Te Te O O O O O O Te Te O O O Mn O Mn O Mn O Mn O Mn O Mn O Mn O Mn O Mn O Mn O Mn O Mn O Mn O Mn O Mn O Mn O Mn O Mn O Mn O Mn O Mn O Mn O Mn O Mn O Mn O Mn O Mn O Mn O Mn O Mn O Mn O Mn O Mn O Mn O Mn O Mn O Mn O Mn O Mn O Mn O Mn O Mn O Mn O Mn O Mn O Mn O Mn O Mn O Mn O Mn O Mn O Mn O Mn O Mn O", "substrate_atoms": 96, "positions_from_the_learned_potential_A": [[3.66, 5.2, 7.28], [8.13, 5.15, 8.16], [5.44, 1.13, 8.71], [6.19, 5.37, 8.85], [2.78, 5.39, 8.84], [4.26, 1.74, 9.07], [6.52, 7.26, 8.98], [4.45, 5.7, 9.77], [1.33, 0.48, 9.58], [9.2, 6.93, 9.73], [2.38, 3.97, 10.09], [6.64, 0.58, 10.38], [3.17, 0.47, 10.36], [6.9, 5.05, 10.62], [7.03, 2.45, 10.64], [4.91, 0.54, 11.22], [4.72, 3.45, 11.27], [2.54, 1.84, 11.57], [5.66, 7.29, 11.69], [2.93, 3.69, 11.94], [6.48, 3.73, 11.97], [0.21, 0.09, 12.11], [3.26, 5.56, 12.22], [8.27, 3.9, 12.62], [8.05, 6.63, 12.83], [5.86, 5.06, 13.19], [6.12, 2.36, 13.26], [6.27, 6.91, 13.5], [2.71, 6.91, 13.49], [3.5, 3.3, 13.73], [3.71, 0.63, 13.85], [4.5, 7.12, 14.17], [1.36, 1.78, 14.41], [6.33, 0.15, 14.72], [2.35, 5.6, 14.84], [6.7, 1.99, 15.06], [3.14, 1.99, 15.06], [6.85, 6.5, 15.28], [7.06, 3.83, 15.4], [4.92, 2.2, 15.72], [4.71, 4.98, 15.96], [2.56, 3.34, 16.28], [2.77, 0.68, 16.4], [2.93, 5.19, 16.62], [6.49, 5.19, 16.62], [7.27, 1.57, 16.83], [3.29, 7.03, 16.95], [8.27, 5.39, 17.27], [5.13, 0.05, 17.51], [5.91, 6.54, 17.83], [6.12, 3.87, 17.95], [3.35, 0.26, 18.17], [6.91, 0.26, 18.17], [3.5, 4.77, 18.39], [3.71, 2.1, 18.51], [1.57, 0.47, 18.82], [1.36, 3.25, 19.07], [6.33, 1.62, 19.38], [9.47, 7.07, 19.5], [6.7, 3.46, 19.72], [3.14, 3.46, 19.72], [6.85, 7.97, 19.94], [7.06, 5.3, 20.06], [4.92, 3.66, 20.37], [4.71, 6.45, 20.62], [2.56, 4.81, 20.93], [2.73, 2.13, 21.02], [2.94, 6.65, 21.33], [6.49, 6.64, 21.33], [7.27, 3.1, 21.51], [0.41, 0.4, 21.61], [8.28, 6.9, 21.97], [5.11, 1.54, 22.11], [5.93, 8.05, 22.51], [6.12, 5.35, 22.71], [3.34, 1.81, 22.8], [6.89, 1.75, 22.81], [3.49, 6.24, 23.14], [3.75, 3.64, 23.15], [1.55, 2.11, 23.45], [8.49, 4.79, 23.74], [6.32, 3.02, 24.13], [6.47, 0.43, 24.15], [6.75, 4.86, 24.55], [3.13, 4.88, 24.54], [3.95, 1.49, 24.61], [7.21, 6.77, 24.74], [4.94, 5.2, 25.15], [4.76, 8.09, 24.7], [2.68, 6.41, 25.84], [2.78, 3.73, 25.94], [0.26, 0.1, 25.84], [3.5, 0.01, 25.73], [7.17, 4.46, 26.31], [4.98, 0.45, 26.77], [5.16, 7.61, 26.99], [7.02, 4.92, 46.48], [4.89, 5.6, 46.48], [2.76, 6.27, 46.48], [2.02, 4.24, 46.48], [4.83, 5.57, 44.28], [2.7, 6.24, 44.28], [1.97, 4.21, 44.28], [6.96, 4.89, 44.28], [2.64, 6.22, 42.08], [1.91, 4.19, 42.08], [6.9, 4.86, 42.08], [4.77, 5.54, 42.08], [1.85, 4.16, 39.88], [6.84, 4.84, 39.88], [4.71, 5.51, 39.88], [2.58, 6.19, 39.88], [6.78, 4.81, 37.68], [4.65, 5.48, 37.68], [2.52, 6.16, 37.68], [1.79, 4.13, 37.68], [4.59, 5.46, 35.48], [2.46, 6.13, 35.48], [1.73, 4.1, 35.48], [6.72, 4.78, 35.48], [2.41, 6.11, 33.28], [1.67, 4.08, 33.28], [6.66, 4.75, 33.28], [4.54, 5.43, 33.28], [1.62, 4.05, 31.08], [6.61, 4.73, 31.08], [4.48, 5.4, 31.08], [2.35, 6.08, 31.08], [5.15, 7.4, 28.87], [4.42, 5.37, 28.87], [2.29, 6.05, 28.87], [1.56, 4.02, 28.87], [1.29, 2.21, 46.48], [6.28, 2.89, 46.48], [4.15, 3.56, 46.48], [3.42, 1.53, 46.48], [6.22, 2.86, 44.28], [4.1, 3.54, 44.28], [3.36, 1.51, 44.28], [1.23, 2.18, 44.28], [4.04, 3.51, 42.08], [3.31, 1.48, 42.08], [1.18, 2.16, 42.08], [6.17, 2.83, 42.08], [3.25, 1.45, 39.88], [1.12, 2.13, 39.88], [6.11, 2.81, 39.88], [3.98, 3.48, 39.88], [1.06, 2.1, 37.68], [6.05, 2.78, 37.68], [3.92, 3.45, 37.68], [3.19, 1.42, 37.68], [5.99, 2.75, 35.48], [3.86, 3.43, 35.48], [3.13, 1.4, 35.48], [1.0, 2.07, 35.48], [3.8, 3.4, 33.28], [3.07, 1.37, 33.28], [0.94, 2.05, 33.28], [5.93, 2.72, 33.28], [3.01, 1.34, 31.08], [0.88, 2.02, 31.08], [5.87, 2.69, 31.08], [3.75, 3.37, 31.08], [6.55, 4.7, 28.87], [5.82, 2.67, 28.87], [3.69, 3.34, 28.87], [2.96, 1.31, 28.87], [5.62, 7.63, 46.48], [0.56, 0.18, 46.48], [5.55, 0.86, 46.48], [7.75, 6.95, 46.48], [0.5, 0.15, 44.28], [5.49, 0.83, 44.28], [7.69, 6.92, 44.28], [5.56, 7.6, 44.28], [5.43, 0.8, 42.08], [7.63, 6.89, 42.08], [5.5, 7.57, 42.08], [0.44, 0.13, 42.08], [7.57, 6.87, 39.88], [5.44, 7.54, 39.88], [0.39, 0.1, 39.88], [5.38, 0.78, 39.88], [5.38, 7.52, 37.68], [0.33, 0.07, 37.68], [5.32, 0.75, 37.68], [7.51, 6.84, 37.68], [0.27, 0.04, 35.48], [5.26, 0.72, 35.48], [7.46, 6.81, 35.48], [5.33, 7.49, 35.48], [5.2, 0.69, 33.28], [7.4, 6.78, 33.28], [5.27, 7.46, 33.28], [0.21, 0.02, 33.28], [7.34, 6.76, 31.08], [5.21, 7.43, 31.08], [3.08, 8.11, 31.08], [5.14, 0.66, 31.08], [0.83, 1.99, 28.87], [3.02, 8.08, 28.87], [5.08, 0.64, 28.87], [7.28, 6.73, 28.87]], "relaxed_positions_A": [[3.66, 5.2, 7.28], [8.13, 5.15, 8.16], [5.44, 1.13, 8.71], [6.19, 5.37, 8.85], [2.78, 5.39, 8.84], [4.26, 1.74, 9.07], [6.52, 7.26, 8.98], [4.45, 5.7, 9.77], [1.33, 0.48, 9.58], [9.2, 6.93, 9.73], [2.38, 3.97, 10.09], [6.64, 0.58, 10.38], [3.17, 0.47, 10.36], [6.9, 5.05, 10.62], [7.03, 2.45, 10.64], [4.91, 0.54, 11.22], [4.72, 3.45, 11.27], [2.54, 1.84, 11.57], [5.66, 7.29, 11.69], [2.93, 3.69, 11.94], [6.48, 3.73, 11.97], [0.21, 0.09, 12.11], [3.26, 5.56, 12.22], [8.27, 3.9, 12.62], [8.05, 6.63, 12.83], [5.86, 5.06, 13.19], [6.12, 2.36, 13.26], [6.27, 6.91, 13.5], [2.71, 6.91, 13.49], [3.5, 3.3, 13.73], [3.71, 0.63, 13.85], [4.5, 7.12, 14.17], [1.36, 1.78, 14.41], [6.33, 0.15, 14.72], [2.35, 5.6, 14.84], [6.7, 1.99, 15.06], [3.14, 1.99, 15.06], [6.85, 6.5, 15.28], [7.06, 3.83, 15.4], [4.92, 2.2, 15.72], [4.71, 4.98, 15.96], [2.56, 3.34, 16.28], [2.77, 0.68, 16.4], [2.93, 5.19, 16.62], [6.49, 5.19, 16.62], [7.27, 1.57, 16.83], [3.29, 7.03, 16.95], [8.27, 5.39, 17.27], [5.13, 0.05, 17.51], [5.91, 6.54, 17.83], [6.12, 3.87, 17.95], [3.35, 0.26, 18.17], [6.91, 0.26, 18.17], [3.5, 4.77, 18.39], [3.71, 2.1, 18.51], [1.57, 0.47, 18.82], [1.36, 3.25, 19.07], [6.33, 1.62, 19.38], [9.47, 7.07, 19.5], [6.7, 3.46, 19.72], [3.14, 3.46, 19.72], [6.85, 7.97, 19.94], [7.06, 5.3, 20.06], [4.92, 3.66, 20.37], [4.71, 6.45, 20.62], [2.56, 4.81, 20.93], [2.75, 2.14, 21.03], [2.94, 6.66, 21.3], [6.49, 6.65, 21.3], [7.3, 3.11, 21.49], [0.41, 0.39, 21.62], [8.28, 6.86, 21.94], [5.16, 1.62, 22.07], [5.93, 8.05, 22.48], [6.14, 5.35, 22.69], [3.38, 1.79, 22.78], [6.91, 1.78, 22.79], [3.49, 6.26, 23.11], [3.77, 3.64, 23.17], [1.58, 1.98, 23.46], [8.52, 4.76, 23.84], [6.43, 3.09, 24.14], [6.42, 0.44, 24.07], [6.77, 4.96, 24.5], [3.2, 4.9, 24.47], [3.95, 1.47, 24.53], [7.15, 6.85, 24.77], [4.98, 5.12, 25.16], [4.65, 7.85, 24.76], [2.7, 6.44, 25.83], [2.88, 3.9, 26.04], [0.12, 0.23, 25.76], [3.38, 0.07, 25.79], [7.18, 4.59, 26.32], [5.3, 0.29, 26.61], [5.71, 6.79, 27.11], [6.98, 4.92, 46.09], [4.85, 5.6, 46.09], [2.72, 6.27, 46.09], [1.99, 4.24, 46.09], [4.79, 5.57, 43.89], [2.66, 6.24, 43.89], [1.93, 4.21, 43.89], [6.92, 4.89, 43.89], [2.6, 6.22, 41.68], [1.87, 4.19, 41.68], [6.86, 4.86, 41.68], [4.73, 5.54, 41.68], [1.81, 4.16, 39.48], [6.8, 4.84, 39.48], [4.67, 5.51, 39.48], [2.54, 6.19, 39.48], [6.74, 4.81, 37.28], [4.62, 5.48, 37.28], [2.49, 6.16, 37.28], [1.75, 4.13, 37.28], [4.56, 5.46, 35.08], [2.43, 6.13, 35.08], [1.7, 4.1, 35.08], [6.69, 4.78, 35.08], [2.38, 6.08, 32.99], [1.63, 4.08, 32.92], [6.61, 4.71, 32.91], [4.52, 5.44, 32.92], [1.74, 4.01, 30.58], [6.5, 4.89, 30.81], [4.33, 5.35, 30.66], [2.43, 5.95, 31.07], [5.0, 7.45, 28.71], [4.18, 5.77, 28.71], [2.1, 5.28, 27.54], [1.88, 3.59, 28.61], [1.26, 2.21, 46.09], [6.25, 2.89, 46.09], [4.12, 3.56, 46.09], [3.38, 1.53, 46.09], [6.19, 2.86, 43.89], [4.06, 3.54, 43.89], [3.33, 1.51, 43.89], [1.2, 2.18, 43.89], [4.0, 3.51, 41.68], [3.27, 1.48, 41.68], [1.14, 2.16, 41.68], [6.13, 2.83, 41.68], [3.21, 1.45, 39.48], [1.08, 2.13, 39.48], [6.07, 2.81, 39.48], [3.94, 3.48, 39.48], [1.02, 2.1, 37.28], [6.01, 2.78, 37.28], [3.88, 3.45, 37.28], [3.15, 1.42, 37.28], [5.95, 2.75, 35.08], [3.82, 3.43, 35.08], [3.09, 1.4, 35.08], [0.96, 2.07, 35.08], [3.74, 3.38, 32.92], [3.03, 1.33, 32.9], [0.88, 2.04, 32.84], [5.88, 2.69, 32.87], [3.02, 1.36, 30.68], [0.73, 2.15, 30.73], [5.81, 2.84, 30.52], [3.8, 3.27, 30.86], [5.79, 4.98, 27.73], [5.54, 3.09, 28.42], [3.51, 2.61, 27.66], [3.15, 0.92, 28.69], [5.58, 7.63, 46.09], [0.52, 0.18, 46.09], [5.51, 0.86, 46.09], [7.71, 6.95, 46.09], [0.47, 0.15, 43.89], [5.46, 0.83, 43.89], [7.65, 6.92, 43.89], [5.52, 7.6, 43.89], [5.4, 0.8, 41.68], [7.59, 6.89, 41.68], [5.46, 7.57, 41.68], [0.41, 0.13, 41.68], [7.53, 6.87, 39.48], [5.41, 7.54, 39.48], [0.35, 0.1, 39.48], [5.34, 0.78, 39.48], [5.35, 7.52, 37.28], [0.29, 0.07, 37.28], [5.28, 0.75, 37.28], [7.48, 6.84, 37.28], [0.23, 0.04, 35.08], [5.22, 0.72, 35.08], [7.42, 6.81, 35.08], [5.29, 7.49, 35.08], [5.16, 0.69, 32.85], [7.34, 6.76, 32.71], [5.24, 7.44, 32.83], [0.15, -0.01, 32.92], [7.58, 6.49, 30.65], [5.04, 7.57, 30.69], [3.04, 8.04, 30.69], [5.07, 0.34, 30.65], [0.43, 2.29, 28.47], [3.04, 8.45, 28.63], [5.2, 0.13, 28.59], [7.58, 6.27, 28.82]], "largest_force_eV_per_A": 1.69}, "notes_on_the_results": {"warnings": ["Alone, the slab of TeO₃ has states deep in its gap, as a face that isn't fully reconstructed does. Its bare levels, the dipole and the work may therefore be far from a real surface's, and so may the line-up where the crystals hardly bond.", "The joined cell has next to no gap in r²SCAN, so the offsets depend on how the states there are filled.", "The joined cell has rearranged, moving an atom of O in TeO₃ by 2.7 Å and an atom of Mn in MnO by 1.2 Å, and another search could end elsewhere.", "Relaxation hadn't settled in the joined cell (1.69 eV/Å)."]}, "run_times": ["structure search with the learned potential PET-MAD and D3 (204 atoms): 976 s on 16 vCPUs (AMD EPYC).", "r²SCAN+rVV10 potentials and edges of a bulk crystal in our DFT code, 2 runs (4 to 8 atoms): 5 to 7 s each on 16 vCPUs (AMD EPYC, Intel Xeon).", "HSE06 band edges of a bulk crystal in our DFT code, 2 runs (4 to 8 atoms): 9 to 11 s each on 16 vCPUs (AMD EPYC).", "r²SCAN+rVV10 relaxation of a slab in our DFT code, 5 runs (96 to 204 atoms): 111 to 3,954 s each on 16 vCPUs (AMD EPYC, Intel Xeon).", "r²SCAN+rVV10 single point of a slab in our DFT code (204 atoms): 701 s on 60 vCPUs (AMD EPYC).", "r²SCAN+rVV10 single point of a slab in our DFT code, 2 runs (96 to 108 atoms): 93 to 104 s each on 16 vCPUs (AMD EPYC)."]}